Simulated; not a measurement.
{"series": "Wet etching by HF₂⁻, with 3 further water molecules: Si(OH)₃ bound to another Si through O", "what_changes": "the group that leaves", "about": "These values are gathered from the members' own records, and the series may have further members that aren't given here. A pair of members is compared in the methods that have both. The methods disagree on it if two put it in opposite orders, each by more than any stated margin, and it's otherwise too close to tell if one is within that margin. Signs are counted likewise. A percentage is null where the mean size is within the margin. Agreement between methods doesn't show that they're right.", "quantities": [{"quantity": "the free-energy barrier at 25 °C, in kJ/mol, as the largest rise from the separate reactants, their complex or an intermediate", "methods_and_checks": ["Each cluster is a free molecule, whose name gives the bond that breaks after a dash, or as atoms 1 and 2 of its SMILES, and one step's rate isn't a film's etch rate. The functionals' values are def2-TZVPD single points by PySCF 2.15.1, in SMD water unless another continuum is named, on B3LYP-D4's structures, which a learned potential proposed, and with B3LYP-D4's vibrations. Any CCSD(T) is Psi4 1.11's DLPNO, with MP2's correction to the basis limit and ωB97M-V's solvation. The separate reactants are the cluster alone, and the etchant with its waters, each at 1 mol/L but for water, which is pure. Every method's barrier is along the path whose top is the lowest found by ωB97M-V, though it may start from a minimum beside that path, and every method's highest free energy is on that same path, which needn't be the lowest by the other methods. These calculations missed their check against measurements. ωB97M-V's barriers are 13 kJ/mol (17%) off on average for molecules in water, and order 49 of 53 clearly different pairs rightly, but its differences are about as far off as the measured ones are large. Against films' etch rates it's 27 kJ/mol (30%) off for Si, Ge and their compounds, and 44 (54%) too low for metals' oxides. It orders only 24 of 35 clear pairs of films rightly, and wrongly makes nitride faster than silica in dilute HF, and Ge slower than Si in H₂O₂."], "members": [{"member": "Si(OH)₃–OSiH₃", "note": "Associative.", "ωB97M-V": 54.3, "PBE0-D3(BJ)": 54.3, "r²SCAN-D4": 41.3, "LC-ωPBE-D3(BJ)": 61.2, "CCSD(T)": 66.5, "ωB97M-V in C-PCM": 50.2}, {"member": "Si(OH)₃–OSi(CH₃)₃", "note": "Associative.", "ωB97M-V": 93.1, "PBE0-D3(BJ)": 97.3, "r²SCAN-D4": 92.7, "LC-ωPBE-D3(BJ)": 99.2, "ωB97M-V in C-PCM": 95.6}, {"member": "Si(OH)₃–OSi(NH₂)₃", "note": "Associative.", "ωB97M-V": 41.7, "PBE0-D3(BJ)": 50.6, "r²SCAN-D4": 46.7, "LC-ωPBE-D3(BJ)": 47.4, "ωB97M-V in C-PCM": 47.1}, {"member": "Si(OH)₃–OSi(OH)₃", "note": "Associative.", "ωB97M-V": 48.5, "PBE0-D3(BJ)": 51.3, "r²SCAN-D4": 45.5, "LC-ωPBE-D3(BJ)": 54.6, "CCSD(T)": 60.5, "ωB97M-V in C-PCM": 49.4}, {"member": "Si(OH)₃–OSi(OSiH₃)₃", "note": "Associative.", "ωB97M-V": 57.5, "PBE0-D3(BJ)": 62.6, "r²SCAN-D4": 45.3, "LC-ωPBE-D3(BJ)": 69.1, "ωB97M-V in C-PCM": 60.2}, {"member": "Si(OH)₃–OSi(OH)₂F", "note": "Associative.", "ωB97M-V": 53.5, "PBE0-D3(BJ)": 55.5, "r²SCAN-D4": 54.9, "LC-ωPBE-D3(BJ)": 60.6}, {"member": "Si(OH)₃–OSi(OH)F₂", "note": "Associative.", "ωB97M-V": 39.3, "PBE0-D3(BJ)": 44.9, "r²SCAN-D4": 41.2, "LC-ωPBE-D3(BJ)": 48.7, "ωB97M-V in C-PCM": 36.3}, {"member": "Si(OH)₃–OSiF₃", "note": "Associative.", "ωB97M-V": 37.3, "PBE0-D3(BJ)": 37.8, "r²SCAN-D4": 26.7, "LC-ωPBE-D3(BJ)": 46.8, "ωB97M-V in C-PCM": 34.6}]}, {"quantity": "the path's highest free energy above the separate reactants at 25 °C, in kJ/mol", "methods_and_checks": ["Each cluster is a free molecule, whose name gives the bond that breaks after a dash, or as atoms 1 and 2 of its SMILES, and one step's rate isn't a film's etch rate. The functionals' values are def2-TZVPD single points by PySCF 2.15.1, in SMD water unless another continuum is named, on B3LYP-D4's structures, which a learned potential proposed, and with B3LYP-D4's vibrations. Any CCSD(T) is Psi4 1.11's DLPNO, with MP2's correction to the basis limit and ωB97M-V's solvation. The separate reactants are the cluster alone, and the etchant with its waters, each at 1 mol/L but for water, which is pure. Every method's barrier is along the path whose top is the lowest found by ωB97M-V, though it may start from a minimum beside that path, and every method's highest free energy is on that same path, which needn't be the lowest by the other methods. These calculations missed their check against measurements. ωB97M-V's barriers are 13 kJ/mol (17%) off on average for molecules in water, and order 49 of 53 clearly different pairs rightly, but its differences are about as far off as the measured ones are large. Against films' etch rates it's 27 kJ/mol (30%) off for Si, Ge and their compounds, and 44 (54%) too low for metals' oxides. It orders only 24 of 35 clear pairs of films rightly, and wrongly makes nitride faster than silica in dilute HF, and Ge slower than Si in H₂O₂."], "members": [{"member": "Si(OH)₃–OSiH₃", "ωB97M-V": 54.3, "PBE0-D3(BJ)": 54.3, "r²SCAN-D4": 41.3, "LC-ωPBE-D3(BJ)": 61.2, "CCSD(T)": 66.5, "ωB97M-V in C-PCM": 50.2}, {"member": "Si(OH)₃–OSi(CH₃)₃", "ωB97M-V": 93.1, "PBE0-D3(BJ)": 97.3, "r²SCAN-D4": 92.7, "LC-ωPBE-D3(BJ)": 99.2, "ωB97M-V in C-PCM": 95.6}, {"member": "Si(OH)₃–OSi(NH₂)₃", "ωB97M-V": 39.9, "PBE0-D3(BJ)": 42.3, "r²SCAN-D4": 30.3, "LC-ωPBE-D3(BJ)": 46.7, "ωB97M-V in C-PCM": 47.1}, {"member": "Si(OH)₃–OSi(OH)₃", "ωB97M-V": 48.5, "PBE0-D3(BJ)": 44.0, "r²SCAN-D4": 32.7, "LC-ωPBE-D3(BJ)": 54.6, "CCSD(T)": 60.5, "ωB97M-V in C-PCM": 43.9}, {"member": "Si(OH)₃–OSi(OSiH₃)₃", "ωB97M-V": 57.5, "PBE0-D3(BJ)": 62.6, "r²SCAN-D4": 45.3, "LC-ωPBE-D3(BJ)": 69.1, "ωB97M-V in C-PCM": 60.2}, {"member": "Si(OH)₃–OSi(OH)₂F", "ωB97M-V": 53.5, "PBE0-D3(BJ)": 48.5, "r²SCAN-D4": 39.1, "LC-ωPBE-D3(BJ)": 60.6}, {"member": "Si(OH)₃–OSi(OH)F₂", "ωB97M-V": 39.3, "PBE0-D3(BJ)": 36.8, "r²SCAN-D4": 25.4, "LC-ωPBE-D3(BJ)": 48.7, "ωB97M-V in C-PCM": 34.7}, {"member": "Si(OH)₃–OSiF₃", "ωB97M-V": 37.3, "PBE0-D3(BJ)": 37.8, "r²SCAN-D4": 26.7, "LC-ωPBE-D3(BJ)": 46.8, "ωB97M-V in C-PCM": 34.6}]}]}